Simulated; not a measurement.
{"formula": "Ta4CuSi", "space_group": "I422", "property": "Bader charges", "method": {"name": "r²SCAN, with Bader's analysis of the density", "program": "our DFT code", "known_error": "In our tests on over 100 crystals, our DFT code's and VASP's mean charges of an element differed by 0.01 e in the median, and by about 0.3 e at most, in perchlorates, where our DFT code's match a calculation with all the electrons."}, "notes": ["A Bader charge is not an oxidation state: in a salt it's usually smaller, and in an alloy it also counts how the atoms share the space.", "Our own script averages the atoms' charges, and gives any maximum of the density on a bond between two like atoms of a non-metal or metalloid to those atoms.", "Electrons between the atoms, as in an electride, count as an atom's unless the density has a maximum there.", "The values leave out spin–orbit coupling."], "values": {"mean_charges_e": {"Ta": 0.66, "Cu": -1.24, "Si": -1.39}, "mean_basin_volumes_Å3": {"Ta": 16.2, "Cu": 14.2, "Si": 16.5}}, "structure": {"cell": {"a": 6.205, "c": 4.971}, "sites": [["Ta", "8j", 0.1586, 0.6586, 0.25], ["Cu", "2a", 0, 0, 0], ["Si", "2b", 0, 0, 0.5]], "relaxed_in": "r²SCAN", "starting_structure": "a guess, made by putting other elements into another crystal's structure, and relaxing or resizing it with learned potentials"}, "ground_state": {"method": "r²SCAN", "program": "our DFT code", "energy_above_hull_meV_per_atom": 0, "magnetic_order": "none"}, "run_times": {"this_property": ["Our DFT code, r²SCAN single point with Bader charges (6 atoms, 10×10×10 k-mesh): 34 s on 4 vCPUs (AMD EPYC)."]}}